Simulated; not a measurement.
{"formula": "NaSrAsO4", "space_group": "Pnma", "property": "orbital make-up of the electronic states", "method": {"name": "r²SCAN, with Löwdin's projections of the states", "program": "our DFT code", "known_error": "In our tests on 61 crystals, our DFT code and VASP agreed within 0.05 eV on a centre and 1 point on a share nine times in ten, but another choice of orbitals often changes a share by 10 to 60% of itself, and typically moves a centre by 0.1 eV, or by 0.3 for an early metal's d and 0.7 for a metal's p."}, "notes": ["Our DFT code projects the states on free atoms' orbitals, made orthogonal by Löwdin's method, and our own script averages over energy, so counts and shares are approximate.", "A shell's centre is the mean energy of the middle 80% of its filled states, over all its element's atoms, and its marks are the means around their 10% and 90% points. Its count includes its share of the bonds, so a formally empty shell has one too.", "What a shell has below the lowest energy that is counted, as in the 2s bands of N, O and F, is left out, so its count can be short.", "Energies are from the valence-band top, and states are counted down to −12 eV, or −17 for As 4s. A shell may have gaps between its marks, so its centre is a mean and needn't be a level. Weight in a distant band can pull a mark far out, and the centre too.", "The shares of the highest filled and the lowest empty state are means over any states that are degenerate with them. Those within 0.3 eV can differ, since a flatter band nearby can outweigh that state.", "The empty d shell of Sr is projected on for the shares, and not for the counts.", "The d shell of Sr is wide enough to take in part of the neighbours' states, so its weight in the filled states can be too high.", "The remaining notes are on the crystal's structure and ground state.", "The gap in r²SCAN is typically 20 to 30% too narrow, by our tests."], "caution": "Some of these results are doubtful; see the notes after them.", "structure": {"cell": {"a": 11.94, "b": 6.987, "c": 5.26}, "sites": [["Na", "4a", 0, 0, 0], ["Sr", "4c", 0.219, 0.25, 0.477], ["As", "4c", 0.4095, 0.25, 0.9191], ["O", "4c", 0.0398, 0.25, 0.7061], ["O", "4c", 0.4073, 0.25, 0.2388], ["O", "8d", 0.1593, 0.5585, 0.2918]], "relaxed_in": "r²SCAN", "starting_structure": "a guess, made by putting other elements into another crystal's structure, and relaxing or resizing it with learned potentials"}, "values": {"filled_shells": {"As 4s": {"electrons_per_atom": 0.5, "centre_eV": -7.27, "lower_mark_eV": -7.5, "upper_mark_eV": -7.2}, "As 4p": {"electrons_per_atom": 1.2, "centre_eV": -3.8, "lower_mark_eV": -4.1, "upper_mark_eV": -3.1}, "O 2p": {"electrons_per_atom": 5.1, "centre_eV": -1.53, "lower_mark_eV": -4.4, "upper_mark_eV": -0.2}}, "shares_within_0.3_eV_of_the_valence_band_top_percent": {"O 2p": 97, "Sr 4d": 1, "the rest": 2}, "shares_within_0.3_eV_of_the_conduction_band_bottom_percent": {"O 2p": 12, "As 4s": 8, "Sr 4d": 3, "As 4p": 1, "the rest": 77}, "shares_of_the_highest_filled_state_percent": {"O 2p": 99, "the rest": 1}, "shares_of_the_lowest_empty_state_percent": {"O 2p": 9, "As 4s": 7, "Sr 4d": 3, "the rest": 80}}, "ground_state": {"method": "r²SCAN", "program": "our DFT code", "energy_above_hull_meV_per_atom": 0, "magnetic_order": "none"}, "notes_on_the_results": {"notes": ["The rest of the states lies in shells that aren't named, such as most elements' outer s, or in no orbital, as between the atoms. At the conduction-band bottom it is so large that the named shells are a poor description. Most metals' empty p shells aren't projected on, so their neighbours' counts and shares take in part of that weight."]}, "run_times": {"this_property": ["Our DFT code, r²SCAN single point with density of states, 2 runs (28 atoms, 60 k-points, 440-point k-mesh for the density of states): 40 to 46 s each on 16 vCPUs (Intel Xeon).", "Of these, the runs added for the analysis of the shells (methods run: r²SCAN) used 12 vCPU-minutes.", "Of these, the runs added for the analysis of the band edges (methods run: r²SCAN) used 11 vCPU-minutes.", "A calculation may also rest on runs that weren't added for it."]}}